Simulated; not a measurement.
{"series": "Adsorption of TiCl4 on amorphous HfO₂", "what_changes": "how the surface is ended", "about": "These values are gathered from the members' own records, and the series may have further members that aren't given here. A pair of members is compared in the methods that have both. The methods disagree on it if two put it in opposite orders, each by more than any stated margin, and it's otherwise too close to tell if one is within that margin. Signs are counted likewise. A percentage is null where the mean size is within the margin. Agreement between methods doesn't show that they're right.", "quantities": [{"quantity": "adsorption energy, in eV", "methods_and_checks": ["Plane-wave PAW DFT, with one adsorbate in a periodic slab's cell. A learned potential proposed the poses, r²SCAN+rVV10 relaxed the best, and the other functionals took its lowest structure, which they relaxed again on metals and left as it was elsewhere, so another form may be lower in them. Each value is for the lowest structure found in which the adsorbate stays whole, counted from the clean slab and the free adsorbate, and is negative for binding. A member that reacted in every start, or in effect in its lowest structure, is missing. Reactions weren't searched for and no barrier was calculated, so a member with no remark on a lower product may be only metastable too. Members can also differ in their cell, as each one's coverage shows, and unlike surfaces in their slab's thickness and in how fully they're ended."], "members": [{"member": "bare amorphous HfO₂", "note": "0.8 per nm²; Ti bonded to the surface's O at 1.84 Å, with 2 Ti–Cl bonds much stretched; its class is unchecked against measurements; its own record has a doubt", "r²SCAN+rVV10": -3.17, "rev-vdW-DF2": -2.67, "RPBE-D3": -2.39, "HSE06-D3": -3.5, "ωB97M-V": -3.38}, {"member": "amorphous HfO₂ with 6.7 F per nm²", "note": "0.8 per nm²; Ti bonded to the surface's F at 1.95 Å, with 1 Hf–F bond of the slab opened, reaching below the outermost atoms; counted from a metastable form of the clean slab; its class is unchecked against measurements", "r²SCAN+rVV10": -1.65, "rev-vdW-DF2": -1.14, "RPBE-D3": -0.78, "HSE06-D3": -1.71, "ωB97M-V": -1.64}, {"member": "amorphous HfO₂ with 6.7 OH per nm²", "note": "0.8 per nm²; Ti bonded to the surface's O at 1.71 Å, hydrogen-bonded, with 1 O–H bond of the slab opened, reaching below the outermost atoms; its class is unchecked against measurements", "r²SCAN+rVV10": -2.26, "rev-vdW-DF2": -1.87, "RPBE-D3": -1.85, "HSE06-D3": -2.45, "ωB97M-V": -2.45}], "agreement": {"margin": 0.05, "all methods": {"on_each_member's_sign": {"agree": 3, "disagree": 0}, "on_each_pair's_order": {"agree": 3, "disagree": 0}}, "rev-vdW-DF2 against r²SCAN+rVV10": {"on_each_member's_sign": {"agree": 3, "disagree": 0}, "on_each_pair's_order": {"agree": 3, "disagree": 0}, "mean_difference": 0.467, "mean_absolute_difference_as_percent_of_the_mean_size": 19.8, "mean_absolute_difference_in_changes_between_members_as_percent_of_their_mean_size": 7.9}, "RPBE-D3 against r²SCAN+rVV10": {"on_each_member's_sign": {"agree": 3, "disagree": 0}, "on_each_pair's_order": {"agree": 3, "disagree": 0}, "mean_difference": 0.687, "mean_absolute_difference_as_percent_of_the_mean_size": 29.1, "mean_absolute_difference_in_changes_between_members_as_percent_of_their_mean_size": 30.3}, "HSE06-D3 against r²SCAN+rVV10": {"on_each_member's_sign": {"agree": 3, "disagree": 0}, "on_each_pair's_order": {"agree": 3, "disagree": 0}, "mean_difference": -0.193, "mean_absolute_difference_as_percent_of_the_mean_size": 8.2, "mean_absolute_difference_in_changes_between_members_as_percent_of_their_mean_size": 17.8}, "ωB97M-V against r²SCAN+rVV10": {"on_each_member's_sign": {"agree": 3, "disagree": 0}, "on_each_pair's_order": {"agree": 3, "disagree": 0}, "mean_difference": -0.13, "mean_absolute_difference_as_percent_of_the_mean_size": 5.8, "mean_absolute_difference_in_changes_between_members_as_percent_of_their_mean_size": 14.5}}}]}